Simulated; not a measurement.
{"series": "Metals in hydrogenated amorphous silicon carbonitride (SiCN:H) with 39% H", "what_changes": "the metal", "about": "These values are gathered from the members' own records, and the series may have further members that aren't given here. A pair of members is compared in the methods that have both. The methods disagree on it if two put it in opposite orders, each by more than any stated margin, and it's otherwise too close to tell if one is within that margin. Signs are counted likewise. A percentage is null where the mean size is within the margin. Agreement between methods doesn't show that they're right.", "quantities": [{"quantity": "the energy of solution from its own crystal, at the stablest charge with the Fermi level at mid-gap, in eV", "methods_and_checks": ["Plane-wave PAW DFT, at Γ, as means over one to four periodic amorphous cells. The cells were quenched by a learned potential, or built by bond switching with an assumed chemistry and annealed by one, and then relaxed by DFT. r²SCAN found the structures. The other methods are single points at its lowest sites and its one or two highest tops, and may themselves prefer others. DD-PBE0 is PBE0 with 1/ε∞ of exact exchange. The guest is one added atom, and a charge is the whole cell's. No energy of solution was checked against a measurement. Mid-gap is at another absolute energy in each film. A missed site leaves an energy too high, most often for a metal that reacts with the film."], "members": [{"member": "Li", "note": "Its charge is +1. r²SCAN's cells give -0.68, -0.36, -0.35 and -0.67. Some have doubts on their site or state.", "r²SCAN": -0.51, "r²SCAN+rVV10": -0.59, "PBEsol": -0.57}, {"member": "Be", "note": "Its charge is 0. r²SCAN's cells give -0.16, -0.24, -0.11 and -0.35. No lower charge than the stablest was tried.", "r²SCAN": -0.21, "r²SCAN+rVV10": -0.25, "PBEsol": -0.01}, {"member": "Na", "note": "Its charge is +1. r²SCAN's cells give -0.44, -0.17, -0.27 and -0.56. Some have doubts on their site or state.", "r²SCAN": -0.36, "r²SCAN+rVV10": -0.48, "PBEsol": -0.32}, {"member": "Mg", "note": "Its charge is 0. r²SCAN's cells give -0.06, -0.42, 0.06 and -0.07. No lower charge than the stablest was tried.", "r²SCAN": -0.12, "r²SCAN+rVV10": -0.21, "PBEsol": 0.08}, {"member": "Al", "note": "Its charge is +1. r²SCAN's cells give 0.39, -0.73, 1.04 and 0.63. Some have doubts on their site or state.", "r²SCAN": 0.33, "r²SCAN+rVV10": 0.22, "PBEsol": 0.43}, {"member": "K", "note": "Its charge is +1. r²SCAN's cells give -0.67, -0.66, -0.73 and -0.98. Some have doubts on their site or state.", "r²SCAN": -0.76, "r²SCAN+rVV10": -0.95, "PBEsol": -0.7}, {"member": "Ca", "note": "Its charge is 0. r²SCAN's cells give -0.54, -0.78, -0.65 and -0.95. No lower charge than the stablest was tried.", "r²SCAN": -0.73, "r²SCAN+rVV10": -0.87, "PBEsol": -0.58}, {"member": "Sc", "note": "Its charge is +1. r²SCAN's cells give -0.78, -0.96, -1.19 and -0.38.", "r²SCAN": -0.83, "r²SCAN+rVV10": -0.98, "PBEsol": -0.73}, {"member": "Ti", "note": "Its charge is 0. r²SCAN's cells give 0.60, -0.35, 0.96 and 0.80. No lower charge than the stablest was tried. Some have doubts on their site or state.", "r²SCAN": 0.5, "r²SCAN+rVV10": 0.41, "PBEsol": 0.65}, {"member": "V", "note": "Its charge is 0. r²SCAN's cells give 1.26, 0.68, 1.69 and 0.06. No lower charge than the stablest was tried.", "r²SCAN": 0.92, "r²SCAN+rVV10": 0.89, "PBEsol": 1.9}, {"member": "Cr", "note": "Its charge is 0. r²SCAN's cells give 2.00, 1.78, 1.58 and 1.21. No lower charge than the stablest was tried.", "r²SCAN": 1.64, "r²SCAN+rVV10": 1.61, "PBEsol": 2.52}, {"member": "Mn", "note": "Its charge is 0. r²SCAN's cells give 1.09, 1.00, 1.18 and 0.73. No lower charge than the stablest was tried. Some have doubts on their site or state.", "r²SCAN+rVV10": 0.94, "PBEsol": 2.09}, {"member": "Fe", "note": "Its charge is 0. r²SCAN's cells give 2.33, 2.20, 2.31 and 1.39.", "r²SCAN": 2.06, "r²SCAN+rVV10": 2.03, "PBEsol": 2.87}, {"member": "Co", "note": "Some have doubts on their site or state.", "r²SCAN": 1.95, "r²SCAN+rVV10": 1.95, "PBEsol": 2.33}, {"member": "Ni", "note": "Its charge is 0. r²SCAN's cells give 1.47, 1.46, 1.26 and 1.05.", "r²SCAN": 1.31, "r²SCAN+rVV10": 1.31, "PBEsol": 1.24}, {"member": "Cu", "note": "Its charge is −1 in r²SCAN and r²SCAN+rVV10; +1 in PBEsol. r²SCAN's cells give 1.96, 2.04, 1.97 and 0.97. No lower charge than the stablest was tried. Some have doubts on their site or state.", "r²SCAN": 1.73, "r²SCAN+rVV10": 1.75, "PBEsol": 1.85}, {"member": "Zn", "note": "Its charge is 0. r²SCAN's cells give 0.84, 0.83, 0.97 and 0.24. No lower charge than the stablest was tried.", "r²SCAN": 0.72, "r²SCAN+rVV10": 0.67, "PBEsol": 0.88}, {"member": "Ga", "note": "Its charge is +1. r²SCAN's cells give 1.60, 1.79, 1.90 and 0.97. Some have doubts on their site or state.", "r²SCAN": 1.56, "r²SCAN+rVV10": 1.44, "PBEsol": 1.44}, {"member": "Ge", "note": "Its charge is 0. r²SCAN's cells give 1.52, 1.17, 1.59 and 0.55. No lower charge than the stablest was tried.", "r²SCAN": 1.21, "r²SCAN+rVV10": 1.1, "PBEsol": 1.13}, {"member": "Rb", "note": "Its charge is +1. r²SCAN's cells give -0.55, -0.73, -0.79 and -0.95. Some have doubts on their site or state.", "r²SCAN": -0.76, "PBEsol": -0.63}, {"member": "Sr", "note": "Its charge is 0. r²SCAN's cells give -0.76, -1.20, -1.04 and -1.15. No lower charge than the stablest was tried.", "r²SCAN": -1.04, "r²SCAN+rVV10": -1.24, "PBEsol": -0.84}, {"member": "Y", "note": "Its charge is +1. r²SCAN's cells give -0.99, -1.19, -0.55 and -0.93.", "r²SCAN": -0.92, "r²SCAN+rVV10": -1.1, "PBEsol": -0.81}, {"member": "Zr", "note": "Its charge is 0. r²SCAN's cells give 0.17, 0.41, -0.56 and 0.31. No lower charge than the stablest was tried.", "r²SCAN": 0.08, "r²SCAN+rVV10": -0.03, "PBEsol": 0.26}, {"member": "Nb", "note": "No lower charge than the stablest was tried.", "r²SCAN+rVV10": 1.92, "PBEsol": 2.24}, {"member": "Mo", "note": "Its charge is 0. r²SCAN's cells give 3.03, 3.02, 2.75 and 2.62. No lower charge than the stablest was tried. Some have doubts on their site or state.", "r²SCAN": 2.85, "r²SCAN+rVV10": 2.81, "PBEsol": 2.82}, {"member": "Ru", "note": "Its charge is 0. r²SCAN's cells give 2.07, 2.62, 1.89 and 2.06. Some have doubts on their site or state.", "r²SCAN": 2.16, "r²SCAN+rVV10": 2.17}, {"member": "Rh", "note": "Its charge is −1. r²SCAN's cells give 1.38, 1.70, 2.00 and 1.29. No lower charge than the stablest was tried.", "r²SCAN": 1.59, "r²SCAN+rVV10": 1.66, "PBEsol": 1.68}, {"member": "Pd", "note": "Its charge is 0. r²SCAN's cells give 0.88, 1.01, 1.08 and 0.36.", "r²SCAN": 0.83, "r²SCAN+rVV10": 0.84, "PBEsol": 0.84}, {"member": "Ag", "note": "No lower charge than the stablest was tried.", "r²SCAN": 1.86, "r²SCAN+rVV10": 1.87, "PBEsol": 2.01}, {"member": "Cd", "note": "No lower charge than the stablest was tried.", "r²SCAN": 0.93, "r²SCAN+rVV10": 0.88, "PBEsol": 1.03}, {"member": "In", "note": "Some have doubts on their site or state.", "r²SCAN": 1.45, "r²SCAN+rVV10": 1.3, "PBEsol": 1.39}, {"member": "Sn", "note": "Its charge is 0. r²SCAN's cells give 1.46, 1.45, 1.62 and 0.45. No lower charge than the stablest was tried.", "r²SCAN": 1.25, "r²SCAN+rVV10": 1.13, "PBEsol": 1.32}, {"member": "Sb", "note": "Some have doubts on their site or state.", "r²SCAN": 1.4, "r²SCAN+rVV10": 1.27, "PBEsol": 1.5}, {"member": "Cs", "note": "Its charge is +1. r²SCAN's cells give -0.75, -0.85, -0.87 and -0.88. Some have doubts on their site or state.", "r²SCAN": -0.84, "r²SCAN+rVV10": -1.14, "PBEsol": -0.74}, {"member": "Ba", "note": "Its charge is 0. r²SCAN's cells give -1.42, -0.94, -1.08 and -1.45. No lower charge than the stablest was tried.", "r²SCAN": -1.22, "r²SCAN+rVV10": -1.47}, {"member": "La", "note": "Its charge is +1. r²SCAN's cells give -1.03, -1.42, -0.54 and -1.27.", "r²SCAN": -1.07, "r²SCAN+rVV10": -1.27, "PBEsol": -0.71}, {"member": "Hf", "note": "Its charge is 0. r²SCAN's cells give -0.30, 0.87, 0.52 and 0.32. No lower charge than the stablest was tried.", "r²SCAN": 0.35, "r²SCAN+rVV10": 0.25, "PBEsol": 0.63}, {"member": "Ta", "note": "Its charge is 0 in r²SCAN and r²SCAN+rVV10; +1 in PBEsol. r²SCAN's cells give 2.38, 2.49, 2.51 and 1.03. No lower charge than the stablest was tried. Some have doubts on their site or state.", "r²SCAN": 2.1, "r²SCAN+rVV10": 2.05, "PBEsol": 2.18}, {"member": "W", "note": "Its charge is 0. r²SCAN's cells give 3.10, 3.58, 3.33 and 3.83. No lower charge than the stablest was tried. Some have doubts on their site or state.", "r²SCAN": 3.46, "r²SCAN+rVV10": 3.43, "PBEsol": 3.18}, {"member": "Re", "note": "Its charge is 0 in r²SCAN and r²SCAN+rVV10; +1 in PBEsol. r²SCAN's cells give 3.49, 3.61, 3.09 and 3.38. No lower charge than the stablest was tried. Some have doubts on their site or state.", "r²SCAN": 3.39, "r²SCAN+rVV10": 3.42, "PBEsol": 3.46}, {"member": "Os", "note": "Its charge is 0. r²SCAN's cells give 2.73, 2.99, 2.09 and 2.58.", "r²SCAN": 2.6, "r²SCAN+rVV10": 2.66, "PBEsol": 2.52}, {"member": "Ir", "note": "Its charge is −1 in r²SCAN and PBEsol; 0 in r²SCAN+rVV10. r²SCAN's cells give 1.60, 1.89, 1.77 and 1.71. No lower charge than the stablest was tried.", "r²SCAN": 1.74, "r²SCAN+rVV10": 1.84, "PBEsol": 1.86}, {"member": "Pt", "note": "Its charge is 0. r²SCAN's cells give 0.52, 0.64, 0.74 and 0.54.", "r²SCAN": 0.61, "r²SCAN+rVV10": 0.68, "PBEsol": 0.76}, {"member": "Au", "note": "Its charge is −1. r²SCAN's cells give 1.04, 1.34, 1.53 and 0.45. No lower charge than the stablest was tried.", "r²SCAN": 1.09, "r²SCAN+rVV10": 1.16, "PBEsol": 1.22}, {"member": "Tl", "note": "Its charge is +1. r²SCAN's cells give 1.24, 1.19, 1.15 and 0.93. Some have doubts on their site or state.", "r²SCAN": 1.13, "r²SCAN+rVV10": 0.98, "PBEsol": 1.13}, {"member": "Pb", "note": "Its charge is 0. r²SCAN's cells give 1.67, 1.04, 1.70 and 0.47. No lower charge than the stablest was tried.", "r²SCAN": 1.22, "r²SCAN+rVV10": 1.11, "PBEsol": 1.41}, {"member": "Bi", "note": "Its charge is 0. r²SCAN's cells give 1.78, 1.86, 2.05 and 0.98. Some have doubts on their site or state.", "r²SCAN": 1.67, "r²SCAN+rVV10": 1.52, "PBEsol": 1.73}]}, {"quantity": "the energy of solution from the free atom, at the stablest charge with the Fermi level at mid-gap, in eV", "methods_and_checks": ["Plane-wave PAW DFT, at Γ, as means over one to four periodic amorphous cells. The cells were quenched by a learned potential, or built by bond switching with an assumed chemistry and annealed by one, and then relaxed by DFT. r²SCAN found the structures. The other methods are single points at its lowest sites and its one or two highest tops, and may themselves prefer others. DD-PBE0 is PBE0 with 1/ε∞ of exact exchange. The guest is one added atom, and a charge is the whole cell's. No energy of solution was checked against a measurement. Mid-gap is at another absolute energy in each film. A missed site leaves an energy too high, most often for a metal that reacts with the film."], "members": [{"member": "Li", "note": "Its charge is +1. r²SCAN's cells give -2.25, -1.94, -1.93 and -2.24. Some have doubts on their site or state.", "r²SCAN": -2.09, "r²SCAN+rVV10": -2.21, "PBEsol": -2.25, "HSE06": -2.21, "DD-PBE0": -2.26}, {"member": "Be", "note": "Its charge is 0. r²SCAN's cells give -3.95, -4.04, -3.90 and -4.14. No lower charge than the stablest was tried.", "r²SCAN": -4.01, "r²SCAN+rVV10": -4.14, "PBEsol": -3.99, "HSE06": -3.81, "DD-PBE0": -3.81}, {"member": "Na", "note": "Its charge is +1. r²SCAN's cells give -1.51, -1.24, -1.35 and -1.63. Some have doubts on their site or state.", "r²SCAN": -1.43, "r²SCAN+rVV10": -1.61, "HSE06": -1.43}, {"member": "Mg", "note": "Its charge is 0. r²SCAN's cells give -1.77, -2.13, -1.65 and -1.78. No lower charge than the stablest was tried.", "r²SCAN": -1.83, "r²SCAN+rVV10": -2.03, "PBEsol": -1.63, "HSE06": -1.45, "DD-PBE0": -1.49}, {"member": "Al", "note": "Its charge is +1. r²SCAN's cells give -3.20, -4.31, -2.55 and -2.96. Some have doubts on their site or state.", "r²SCAN": -3.26, "r²SCAN+rVV10": -3.51, "PBEsol": -3.38, "HSE06": -3.17, "DD-PBE0": -3.25}, {"member": "K", "note": "Its charge is +1. r²SCAN's cells give -1.52, -1.50, -1.57 and -1.83. Some have doubts on their site or state.", "r²SCAN": -1.6, "r²SCAN+rVV10": -1.87, "PBEsol": -1.62, "HSE06": -1.54, "DD-PBE0": -1.61}, {"member": "Ca", "note": "Its charge is 0. r²SCAN's cells give -2.64, -2.88, -2.76 and -3.06. No lower charge than the stablest was tried.", "r²SCAN": -2.84, "r²SCAN+rVV10": -3.11, "PBEsol": -2.69, "HSE06": -2.3, "DD-PBE0": -2.32}, {"member": "Sc", "note": "Its charge is +1. r²SCAN's cells give -4.79, -4.97, -5.20 and -4.39.", "r²SCAN": -4.84, "r²SCAN+rVV10": -5.17, "PBEsol": -5.26, "HSE06": -4.44, "DD-PBE0": -4.45}, {"member": "Ti", "note": "Its charge is 0 in r²SCAN, r²SCAN+rVV10 and PBEsol; +1 in HSE06 and DD-PBE0. r²SCAN's cells give -4.04, -5.00, -3.68 and -3.85. No lower charge than the stablest was tried. Some have doubts on their site or state.", "r²SCAN": -4.14, "r²SCAN+rVV10": -4.47, "PBEsol": -5.17, "HSE06": -3.87, "DD-PBE0": -3.81}, {"member": "V", "note": "Its charge is 0. r²SCAN's cells give -3.39, -3.97, -2.95 and -4.59. No lower charge than the stablest was tried.", "r²SCAN": -3.73, "r²SCAN+rVV10": -4.03, "PBEsol": -4.08, "HSE06": -3.27, "DD-PBE0": -3.27}, {"member": "Cr", "note": "Its charge is 0. r²SCAN's cells give -1.49, -1.71, -1.91 and -2.28. No lower charge than the stablest was tried.", "r²SCAN": -1.85, "r²SCAN+rVV10": -2.14, "HSE06": -1.46, "DD-PBE0": -1.44}, {"member": "Mn", "note": "No lower charge than the stablest was tried. Some have doubts on their site or state.", "r²SCAN+rVV10": -2.51, "PBEsol": -2.46, "HSE06": -1.65, "DD-PBE0": -1.63}, {"member": "Fe", "note": "Its charge is 0. r²SCAN's cells give -2.30, -2.43, -2.32 and -3.24.", "r²SCAN": -2.57, "r²SCAN+rVV10": -2.86, "PBEsol": -2.79, "DD-PBE0": -1.97}, {"member": "Co", "note": "Some have doubts on their site or state.", "r²SCAN": -2.67, "r²SCAN+rVV10": -2.94, "PBEsol": -3.49, "HSE06": -1.73, "DD-PBE0": -1.63}, {"member": "Ni", "note": "Its charge is 0. r²SCAN's cells give -3.12, -3.13, -3.33 and -3.54.", "r²SCAN": -3.28, "r²SCAN+rVV10": -3.54, "PBEsol": -4.22, "HSE06": -2.32, "DD-PBE0": -2.06}, {"member": "Cu", "note": "Its charge is −1 in r²SCAN and r²SCAN+rVV10; +1 in PBEsol, HSE06 and DD-PBE0. r²SCAN's cells give -1.94, -1.86, -1.92 and -2.93. No lower charge than the stablest was tried. Some have doubts on their site or state.", "r²SCAN": -2.16, "r²SCAN+rVV10": -2.38, "HSE06": -1.42, "DD-PBE0": -1.44}, {"member": "Zn", "note": "Its charge is 0. r²SCAN's cells give -0.64, -0.65, -0.50 and -1.23. No lower charge than the stablest was tried.", "r²SCAN": -0.76, "r²SCAN+rVV10": -1.01, "PBEsol": -0.7, "HSE06": -0.36, "DD-PBE0": -0.41}, {"member": "Ga", "note": "Its charge is +1. r²SCAN's cells give -1.24, -1.05, -0.94 and -1.87. Some have doubts on their site or state.", "r²SCAN": -1.27, "r²SCAN+rVV10": -1.59, "PBEsol": -1.62, "HSE06": -1.24, "DD-PBE0": -1.3}, {"member": "Ge", "note": "Its charge is 0. r²SCAN's cells give -2.36, -2.71, -2.29 and -3.32. No lower charge than the stablest was tried.", "r²SCAN": -2.67, "r²SCAN+rVV10": -2.96, "PBEsol": -3.02, "HSE06": -2.45, "DD-PBE0": -2.46}, {"member": "Rb", "note": "Some have doubts on their site or state.", "r²SCAN": -1.5, "r²SCAN+rVV10": -1.82, "PBEsol": -1.46, "HSE06": -1.4, "DD-PBE0": -1.47}, {"member": "Sr", "note": "Its charge is 0. r²SCAN's cells give -2.59, -3.03, -2.87 and -2.98. No lower charge than the stablest was tried.", "r²SCAN": -2.87, "r²SCAN+rVV10": -3.21, "PBEsol": -2.65, "HSE06": -2.25}, {"member": "Y", "note": "Its charge is +1. r²SCAN's cells give -5.10, -5.30, -4.67 and -5.04.", "r²SCAN": -5.03, "r²SCAN+rVV10": -5.44, "PBEsol": -5.42, "HSE06": -4.88, "DD-PBE0": -4.96}, {"member": "Zr", "note": "Its charge is 0. r²SCAN's cells give -5.50, -5.26, -6.23 and -5.36. No lower charge than the stablest was tried.", "r²SCAN": -5.58, "r²SCAN+rVV10": -5.99, "PBEsol": -6.52, "HSE06": -5.43, "DD-PBE0": -5.39}, {"member": "Nb", "note": "No lower charge than the stablest was tried.", "r²SCAN": -4.42, "r²SCAN+rVV10": -4.84, "PBEsol": -5.46, "HSE06": -4.09, "DD-PBE0": -4.0}, {"member": "Mo", "note": "Its charge is 0. r²SCAN's cells give -2.59, -2.60, -2.86 and -2.99. No lower charge than the stablest was tried. Some have doubts on their site or state.", "r²SCAN": -2.76, "r²SCAN+rVV10": -3.17, "PBEsol": -4.29, "HSE06": -2.42, "DD-PBE0": -2.26}, {"member": "Ru", "note": "Its charge is 0. r²SCAN's cells give -4.21, -3.66, -4.38 and -4.22. Some have doubts on their site or state.", "r²SCAN": -4.12, "r²SCAN+rVV10": -4.5, "PBEsol": -5.77, "HSE06": -3.44, "DD-PBE0": -3.2}, {"member": "Rh", "note": "Its charge is −1 in r²SCAN, r²SCAN+rVV10 and PBEsol; 0 in HSE06 and DD-PBE0. r²SCAN's cells give -4.02, -3.71, -3.40 and -4.12. No lower charge than the stablest was tried.", "r²SCAN": -3.81, "r²SCAN+rVV10": -4.13, "PBEsol": -5.0, "HSE06": -2.99, "DD-PBE0": -2.82}, {"member": "Pd", "note": "Its charge is 0. r²SCAN's cells give -3.22, -3.09, -3.01 and -3.73.", "r²SCAN": -3.26, "r²SCAN+rVV10": -3.6, "PBEsol": -3.6, "HSE06": -2.41, "DD-PBE0": -2.33}, {"member": "Ag", "note": "Its charge is −1 in r²SCAN, r²SCAN+rVV10 and PBEsol; +1 in HSE06 and DD-PBE0. r²SCAN's cells give -0.90, -0.75, -0.65 and -1.77. No lower charge than the stablest was tried. Some have doubts on their site or state.", "r²SCAN": -1.02, "r²SCAN+rVV10": -1.3, "PBEsol": -1.08, "HSE06": -0.4, "DD-PBE0": -0.47}, {"member": "Cd", "note": "Its charge is 0. r²SCAN's cells give -0.17, -0.09, 0.05 and -0.38. No lower charge than the stablest was tried.", "r²SCAN": -0.14, "r²SCAN+rVV10": -0.46, "PBEsol": -0.16, "HSE06": 0.12, "DD-PBE0": 0.1}, {"member": "In", "note": "Some have doubts on their site or state.", "r²SCAN": -0.94, "r²SCAN+rVV10": -1.34, "PBEsol": -1.33, "HSE06": -0.87, "DD-PBE0": -0.91}, {"member": "Sn", "note": "Its charge is 0. r²SCAN's cells give -1.66, -1.68, -1.51 and -2.68. No lower charge than the stablest was tried.", "r²SCAN": -1.88, "r²SCAN+rVV10": -2.26, "PBEsol": -2.24, "HSE06": -1.65, "DD-PBE0": -1.64}, {"member": "Sb", "note": "Its charge is 0. r²SCAN's cells give -1.06, -0.92, -0.78 and -1.82. Some have doubts on their site or state.", "r²SCAN": -1.14, "r²SCAN+rVV10": -1.52, "PBEsol": -1.6, "DD-PBE0": -1.02}, {"member": "Cs", "note": "Its charge is +1. r²SCAN's cells give -1.42, -1.52, -1.54 and -1.55. Some have doubts on their site or state.", "r²SCAN": -1.51, "r²SCAN+rVV10": -1.91, "PBEsol": -1.52, "HSE06": -1.39, "DD-PBE0": -1.47}, {"member": "Ba", "note": "Its charge is 0. r²SCAN's cells give -3.43, -2.95, -3.09 and -3.46. No lower charge than the stablest was tried.", "r²SCAN": -3.23, "r²SCAN+rVV10": -3.66, "PBEsol": -3.08, "HSE06": -2.62, "DD-PBE0": -2.67}, {"member": "La", "note": "Its charge is +1. r²SCAN's cells give -4.96, -5.35, -4.46 and -5.20.", "r²SCAN": -5.0, "r²SCAN+rVV10": -5.48, "PBEsol": -5.46, "HSE06": -4.86, "DD-PBE0": -4.92}, {"member": "Hf", "note": "Its charge is 0. r²SCAN's cells give -6.66, -5.49, -5.84 and -6.04. No lower charge than the stablest was tried.", "r²SCAN": -6.01, "r²SCAN+rVV10": -6.44, "PBEsol": -6.43, "HSE06": -5.49, "DD-PBE0": -5.48}, {"member": "Ta", "note": "Its charge is 0 in r²SCAN and r²SCAN+rVV10; +1 in PBEsol, HSE06 and DD-PBE0. r²SCAN's cells give -5.54, -5.42, -5.41 and -6.89. No lower charge than the stablest was tried. Some have doubts on their site or state.", "r²SCAN": -5.82, "r²SCAN+rVV10": -6.25, "PBEsol": -6.76, "HSE06": -5.42, "DD-PBE0": -5.38}, {"member": "W", "note": "Its charge is 0. r²SCAN's cells give -4.83, -4.35, -4.60 and -4.09. No lower charge than the stablest was tried. Some have doubts on their site or state.", "r²SCAN": -4.47, "r²SCAN+rVV10": -4.93, "PBEsol": -5.96, "HSE06": -4.03, "DD-PBE0": -3.88}, {"member": "Re", "note": "Its charge is 0 in r²SCAN, r²SCAN+rVV10, HSE06 and DD-PBE0; +1 in PBEsol. r²SCAN's cells give -4.01, -3.90, -4.41 and -4.12. No lower charge than the stablest was tried. Some have doubts on their site or state.", "r²SCAN": -4.11, "r²SCAN+rVV10": -4.54, "PBEsol": -5.32, "HSE06": -3.48, "DD-PBE0": -3.34}, {"member": "Os", "note": "Its charge is 0. r²SCAN's cells give -5.36, -5.10, -5.99 and -5.51.", "r²SCAN": -5.49, "r²SCAN+rVV10": -5.91, "PBEsol": -6.94, "HSE06": -4.93, "DD-PBE0": -4.75}, {"member": "Ir", "note": "Its charge is −1 in r²SCAN and PBEsol; 0 in r²SCAN+rVV10, HSE06 and DD-PBE0. r²SCAN's cells give -5.50, -5.22, -5.33 and -5.39. No lower charge than the stablest was tried.", "r²SCAN": -5.36, "r²SCAN+rVV10": -5.74, "PBEsol": -6.52, "HSE06": -4.74, "DD-PBE0": -4.58}, {"member": "Pt", "note": "Its charge is 0. r²SCAN's cells give -5.15, -5.03, -4.93 and -5.13.", "r²SCAN": -5.06, "r²SCAN+rVV10": -5.43, "PBEsol": -5.66, "HSE06": -4.4, "DD-PBE0": -4.3}, {"member": "Au", "note": "Its charge is −1. r²SCAN's cells give -2.39, -2.09, -1.90 and -2.98. No lower charge than the stablest was tried.", "r²SCAN": -2.34, "r²SCAN+rVV10": -2.66, "PBEsol": -2.51, "HSE06": -1.54, "DD-PBE0": -1.46}, {"member": "Tl", "note": "Its charge is +1. r²SCAN's cells give -0.84, -0.89, -0.93 and -1.15. Some have doubts on their site or state.", "r²SCAN": -0.95, "r²SCAN+rVV10": -1.37, "PBEsol": -1.26, "HSE06": -0.84, "DD-PBE0": -0.88}, {"member": "Pb", "note": "No lower charge than the stablest was tried.", "r²SCAN": -1.59, "r²SCAN+rVV10": -1.99, "PBEsol": -1.94, "HSE06": -1.33, "DD-PBE0": -1.3}, {"member": "Bi", "note": "Its charge is 0. r²SCAN's cells give -0.50, -0.42, -0.23 and -1.30. Some have doubts on their site or state.", "r²SCAN": -0.61, "r²SCAN+rVV10": -1.03, "PBEsol": -1.17, "HSE06": -0.5, "DD-PBE0": -0.5}]}]}